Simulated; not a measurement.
{"material": "P4/mmm BaNb₇O₉(001) on C2/m Ga₂O₃(100)", "family": "metals on semiconductors and insulators", "design": {"substrate": "Ga2O3", "film": "BaNb7O9", "fit": 1}, "method": "One abrupt interface between two stoichiometric slabs in vacuum, at 0 K, with the film strained to the substrate. Indices are on the axes of each space group's standard setting. Each crystal was relaxed beforehand in r²SCAN+rVV10 in VASP. The learned potential PET-MAD ranked its faces and endings, and with D3 chose the arrangement, and but for magnetic metals and some other magnets set the film's thinning and inner displacements and each slab's far face, which DFT holds as they are. r²SCAN+rVV10 in our DFT code (PAW, 480 eV, dipole correction) relaxed up to 6 Å on each side of the interface, and the same atoms of each slab alone, for up to three pairs of endings. The values are those of the pair with the highest work of separation less the cost of its two cuts, which is the potential's less what the bare slabs gain in DFT. Band edges are those of the unstrained bulk crystals in HSE06, plus any spin–orbit shift from r²SCAN in VASP, lined up by the atoms' potentials in each slab's middle, and followed to the interface along any field there.", "check_against_measurements": {"summary": "The barriers were compared with published measurements on 249 pairs, whatever face was measured and with a pair's two barriers related by its measured gap, and were 0.45 eV off for electrons and 0.53 for holes (root mean square), with the largest misses on wide gaps. Their differences between two substrates under one metal beat predicting none, though for electrons only narrowly without the gaps of over 5 eV, but those between two metals on one substrate didn't: they were 0.44 eV off against 0.38, though 70% of those measured at 0.2 eV or more had the right sign. The works were compared with those of 62 pairs, mostly from liquid drops on ceramics or glass and then raised by 28% (the median by which the solid metals' calculated surface energies exceed their liquids' measured surface tensions), and were 0.76 J/m² too high on average, most of all on nitrides, SiC and diamond, and their differences were worse than predicting none (1.04 against 0.54 J/m²). The dipole is unchecked. Where two metals' barriers were calculated to differ by 0.65 eV or more, the measured difference was typically a third of that, so a ranking of metals is the calculation's, and may not hold in real contacts. The 25 electron barriers that were calculated at 0.6 eV or less, with 1.5 eV or more for holes, were 0.5 eV too low on average. About a fifth of the library was added after this comparison: most of its magnets, ordered alloys and semimetals, every crystal of over 24 atoms, and those with Pr, Nd or a noble gas. Eleven electron barriers with those metals, seven of them Cr's, were then 0.77 eV off, or 0.43 without Cr on BN, which was 2.2 eV too low. Three more were stopped unfinished.", "properties": {"electron barrier": {"bar": "missed, with an error in a change of substrate of 0.63 eV, against a bar of 0.40 and 1.31 for predicting no change", "least_change_taken_as_resolved": "0.65 eV"}, "hole barrier": {"bar": "missed, with an error in a change of substrate of 0.80 eV, against a bar of 0.40 and 1.71 for predicting no change", "least_change_taken_as_resolved": "0.8 eV"}}, "failed": {"a barrier's change between two metals on one substrate": "an error of 0.44 eV, against a bar of 0.40 and 0.38 for predicting no change", "work of separation": "an error in a change of 1.04 J/m², against a bar of 0.45 and 0.54 for predicting no change"}}, "known_limit": "Against measurements of liquid metals on crystals with a gap, this method's works of separation did worse than predicting no change. They are those of ideal, clean faces, and can be many times the measured ones, above all on diamond, SiC and nitrides. Our DFT code often warns that a k-mesh, which is shifted off Γ, lacks the crystal's symmetry. For 107 bulk crystals with that warning, the HSE06 gaps were within 0.1 eV of VASP's. Its effect on the slabs is untested.", "warnings": ["Nothing tests how far the two crystals would react in time, or whether this interface could be grown. Other faces, endings or oxygen contents can give very different values."], "caution": "Some of these results are doubtful; see the notes after them.", "substrate": {"formula": "Ga2O3", "space_group": "C2/m", "lattice_lengths_A": [12.235, 3.04, 5.807], "face": "(100)", "cells_in_the_ending": 1, "outer_planes_before_relaxing": "GaO₂, Ga at 1.0 Å, O₂ at 2.1 Å", "on_the_relaxed_bare_face": "each element's outermost atom lies at a depth of 0.0 Å for O and 0.3 Å for Ga", "hse06_gap_eV": 4.17, "r2scan_rvv10_gap_without_spin_orbit_coupling_eV": 2.97, "spin_orbit_coupling_included": true, "bare_ionisation_energy_eV": 8.14, "bare_electron_affinity_eV": 3.97}, "film": {"formula": "BaNb7O9", "space_group": "P4/mmm", "lattice_lengths_A": [4.191, 4.191, 12.408], "face": "(001)", "cells_in_the_ending": 1, "outer_planes_before_relaxing": "NbO₂, Nb₂O at 2.1 Å", "on_the_relaxed_bare_face": "each element's outermost atom lies at a depth of 0.0 Å for O, 0.1 Å for Nb and 10.2 Å for Ba", "note": "The lattice lengths are the unstrained crystal's, and the bare levels the strained film's.", "bare_work_function_eV": 3.07}, "fit": "2 cells of BaNb₇O₉(001) on 2 of Ga₂O₃(100), with [1-10] along [001], in 35.3 Å² and 114 atoms; the film is strained by +2.6% and −2.0% in the plane and +0.0% along its normal", "values": {"electron_barrier_eV": 0.11, "hole_barrier_eV": 4.06, "work_of_separation_J_per_m2": 1.54, "shortest_distance_across_A": 2.14, "interface_dipole_eV": -1.01}, "standard_errors": {"electron_barrier_eV": 0.2, "hole_barrier_eV": 0.2, "interface_dipole_eV": 0.2}, "definitions": {"electron_barrier_eV": "The substrate's conduction edge less the Fermi level.", "hole_barrier_eV": "The Fermi level less the substrate's valence edge.", "work_of_separation_J_per_m2": "The energy to part the interface into two relaxed slabs, with the film still strained.", "shortest_distance_across_A": "The shortest distance between an atom of the substrate and one of the film.", "interface_dipole_eV": "How far joining raises the film's levels against the substrate's, from where a common vacuum level puts them.", "standard_errors": "Rough allowances for tied endings, a field in a slab, charge in r²SCAN's bands or a semimetal's gap on the k-mesh. They aren't statistical, and leave out the method's own error."}, "search": ["the learned potential PET-MAD, with D3's dispersion, relaxed 32 placings of 2 pairs of endings, and has a work of separation of 1.69 J/m² for this one", "Ga₂O₃ ends, before relaxing and in one cell of its face, in GaO₂, Ga at 1.0 Å, O₂ at 2.1 Å", "BaNb₇O₉ ends, before relaxing and in one cell of its face, in NbO₂, Nb₂O at 2.1 Å"], "other_endings": ["in the same DFT with BaNb₇O₉ ending in BaO, NbO₂ at 2.0 Å, which ranks 0.58 J/m² behind: electron barrier 0.23 eV, hole barrier 3.94 eV, dipole −2.98 eV and work of separation 0.98 J/m², with a bare work function of 1.21 eV for BaNb₇O₉ and O–Ga nearest across (its joined cell's furthest atom, of Ga, moved 0.32 Å; less sure, for charge in r²SCAN's own bands)"], "bonding": "shortest distance across 2.14 Å (O–Ga, the film's atom first); contacts within 1.17 times their covalent radii and 0.7 Å of both atoms' shortest: O–Ga 5.7 per nm² at 2.14 Å, Nb–O 5.7 per nm² at 2.20–2.21 Å", "structure": {"cell_A": [[0.0, 5.807, 0.0], [-6.079, 0.0, 0.0], [0.0, 0.0, 48.0]], "symbols": "O O Ga Ga O O Ga Ga O O O O Ga Ga O O Ga Ga O O O O Ga Ga O O Ga Ga O O O O Ga Ga O O Ga Ga O O O O Ga Ga O O Ga Ga O O O O Ga Ga O O Ga Ga O O O O Ga Ga O O Ga Ga O O O O Ga Ga O O Ga Ga O O Ba O O O Nb Nb Nb O Nb O O O Nb Nb Nb O O Ba O O O Nb Nb Nb O Nb O O O Nb Nb Nb O O", "substrate_atoms": 80, "positions_from_the_learned_potential_A": [[-1.52, 1.22, 6.8], [-1.52, 4.52, 6.82], [-3.04, 5.78, 7.08], [-1.52, 2.87, 7.68], [-3.04, 2.85, 8.74], [-3.04, 5.8, 8.97], [-1.52, 5.77, 9.98], [-0.0, 2.96, 10.69], [-1.52, 4.15, 10.82], [-1.52, 1.57, 10.89], [-3.04, 2.75, 12.71], [-0.0, 0.14, 12.8], [-1.52, 1.35, 12.88], [-3.04, 4.34, 13.69], [-1.52, 4.3, 14.73], [-1.52, 1.48, 14.81], [-3.04, 1.44, 15.85], [-1.52, 4.43, 16.66], [-3.04, 5.64, 16.74], [-3.04, 3.03, 16.82], [-1.52, 4.21, 18.65], [-1.52, 1.6, 18.74], [-3.04, 2.81, 18.82], [-1.52, 5.8, 19.63], [-3.04, 5.76, 20.67], [-3.04, 2.94, 20.75], [-1.52, 2.9, 21.79], [-0.0, 0.08, 22.6], [-1.52, 1.29, 22.68], [-1.52, 4.49, 22.77], [-3.04, 5.66, 24.62], [-0.0, 3.07, 24.7], [-1.52, 4.27, 24.74], [-3.04, 1.46, 25.52], [-1.52, 1.43, 26.58], [-1.52, 4.38, 26.72], [-3.04, 4.45, 27.73], [-1.52, 1.45, 28.47], [-3.04, 2.83, 28.71], [-3.04, 0.25, 28.64], [-4.56, 1.22, 6.8], [-4.56, 4.52, 6.82], [-0.0, 5.78, 7.08], [-4.56, 2.87, 7.68], [-0.0, 2.85, 8.74], [-0.0, 5.8, 8.97], [-4.56, 5.77, 9.98], [-3.04, 2.96, 10.69], [-4.56, 4.15, 10.82], [-4.56, 1.57, 10.89], [-6.08, 2.75, 12.71], [-3.04, 0.14, 12.8], [-4.56, 1.35, 12.88], [-6.08, 4.34, 13.69], [-4.56, 4.3, 14.73], [-4.56, 1.48, 14.81], [-6.08, 1.44, 15.85], [-4.56, 4.43, 16.66], [-6.08, 5.64, 16.74], [-6.08, 3.03, 16.82], [-4.56, 4.21, 18.65], [-4.56, 1.6, 18.74], [-6.08, 2.81, 18.82], [-4.56, 5.8, 19.63], [-6.08, 5.76, 20.67], [-6.08, 2.94, 20.75], [-4.56, 2.9, 21.79], [-3.04, 0.08, 22.6], [-4.56, 1.29, 22.68], [-4.56, 4.49, 22.77], [-6.08, 5.66, 24.61], [-3.04, 3.07, 24.69], [-4.56, 4.27, 24.74], [-6.08, 1.45, 25.53], [-4.56, 1.43, 26.58], [-4.56, 4.38, 26.72], [-6.08, 4.27, 27.73], [-4.56, 1.45, 28.47], [-6.08, 2.66, 28.61], [-6.08, 0.08, 28.74], [-3.03, 0.01, 41.09], [-0.01, 5.8, 41.2], [-1.51, 1.46, 39.27], [-1.52, 4.36, 39.26], [-6.08, 0.0, 39.16], [-1.51, 1.45, 37.16], [-1.51, 4.36, 37.16], [-3.04, 5.81, 37.09], [-6.08, 0.01, 35.09], [-1.52, 1.45, 35.02], [-1.52, 4.36, 35.05], [-3.04, 0.01, 33.01], [-1.53, 1.47, 32.85], [-1.53, 4.35, 32.89], [-6.08, 5.76, 30.94], [-1.51, 1.46, 30.79], [-1.52, 4.36, 30.85], [-6.07, 2.91, 41.09], [-3.05, 2.9, 41.2], [-4.55, 4.36, 39.27], [-4.56, 1.46, 39.26], [-3.04, 2.91, 39.16], [-4.55, 4.35, 37.16], [-4.55, 1.46, 37.16], [-6.08, 2.9, 37.09], [-3.04, 2.9, 35.04], [-4.56, 4.36, 35.05], [-4.56, 1.46, 35.02], [-6.08, 2.9, 33.01], [-4.54, 4.34, 32.89], [-4.54, 1.48, 32.85], [-3.04, 2.96, 30.94], [-4.56, 4.36, 30.85], [-4.56, 1.46, 30.79]], "relaxed_positions_A": [[-1.52, 1.22, 6.8], [-1.52, 4.52, 6.82], [-3.04, 5.78, 7.08], [-1.52, 2.87, 7.68], [-3.04, 2.85, 8.74], [-3.04, 5.8, 8.97], [-1.52, 5.77, 9.98], [-0.0, 2.96, 10.69], [-1.52, 4.15, 10.82], [-1.52, 1.57, 10.89], [-3.04, 2.75, 12.71], [0.0, 0.14, 12.8], [-1.52, 1.35, 12.88], [-3.04, 4.34, 13.69], [-1.52, 4.3, 14.73], [-1.52, 1.48, 14.81], [-3.04, 1.44, 15.85], [-1.52, 4.43, 16.66], [-3.04, 5.64, 16.74], [-3.04, 3.03, 16.82], [-1.52, 4.21, 18.65], [-1.52, 1.6, 18.74], [-3.04, 2.81, 18.82], [-1.52, 5.8, 19.63], [-3.04, 5.76, 20.67], [-3.04, 2.94, 20.75], [-1.52, 2.9, 21.79], [0.0, 0.08, 22.6], [-1.52, 1.29, 22.68], [-1.52, 4.49, 22.77], [-3.04, 5.66, 24.6], [-0.0, 3.06, 24.67], [-1.52, 4.27, 24.75], [-3.04, 1.45, 25.55], [-1.52, 1.43, 26.58], [-1.52, 4.38, 26.68], [-3.04, 4.45, 27.71], [-1.52, 1.45, 28.52], [-3.04, 2.83, 28.67], [-3.04, 0.25, 28.58], [-4.56, 1.22, 6.8], [-4.56, 4.52, 6.82], [-0.0, 5.78, 7.08], [-4.56, 2.87, 7.68], [-0.0, 2.85, 8.74], [-0.0, 5.8, 8.97], [-4.56, 5.77, 9.98], [-3.04, 2.96, 10.69], [-4.56, 4.15, 10.82], [-4.56, 1.57, 10.89], [-6.08, 2.75, 12.71], [-3.04, 0.14, 12.8], [-4.56, 1.35, 12.88], [-6.08, 4.34, 13.69], [-4.56, 4.3, 14.73], [-4.56, 1.48, 14.81], [-6.08, 1.44, 15.85], [-4.56, 4.43, 16.66], [-6.08, 5.64, 16.74], [-6.08, 3.03, 16.82], [-4.56, 4.21, 18.65], [-4.56, 1.6, 18.74], [-6.08, 2.81, 18.82], [-4.56, 5.8, 19.63], [-6.08, 5.76, 20.67], [-6.08, 2.94, 20.75], [-4.56, 2.9, 21.79], [-3.04, 0.08, 22.6], [-4.56, 1.29, 22.68], [-4.56, 4.49, 22.77], [-6.08, 5.67, 24.59], [-3.04, 3.06, 24.67], [-4.56, 4.26, 24.75], [-6.08, 1.46, 25.55], [-4.56, 1.43, 26.58], [-4.56, 4.38, 26.68], [-6.08, 4.28, 27.71], [-4.56, 1.45, 28.52], [-6.08, 2.66, 28.56], [-6.08, 0.08, 28.68], [-3.04, 0.01, 40.97], [-0.02, 5.81, 41.08], [-1.52, 1.46, 39.15], [-1.53, 4.36, 39.15], [-6.08, 0.01, 39.04], [-1.52, 1.45, 37.04], [-1.52, 4.36, 37.04], [-3.04, 5.81, 36.97], [-6.08, 0.01, 34.94], [-1.52, 1.46, 34.91], [-1.52, 4.36, 34.94], [-3.04, 0.01, 32.9], [-1.52, 1.46, 32.75], [-1.52, 4.36, 32.82], [-6.08, 5.75, 30.87], [-1.52, 1.46, 30.66], [-1.52, 4.36, 30.78], [-6.08, 2.91, 40.97], [-3.06, 2.9, 41.08], [-4.56, 4.36, 39.15], [-4.57, 1.46, 39.15], [-3.04, 2.91, 39.04], [-4.56, 4.35, 37.04], [-4.56, 1.46, 37.04], [-6.08, 2.91, 36.97], [-3.04, 2.9, 34.94], [-4.56, 4.36, 34.94], [-4.56, 1.46, 34.91], [-6.08, 2.9, 32.9], [-4.56, 4.36, 32.82], [-4.56, 1.46, 32.75], [-3.04, 2.97, 30.87], [-4.56, 4.36, 30.78], [-4.56, 1.46, 30.66]], "largest_force_eV_per_A": 0.078}, "notes_on_the_results": {"warnings": ["The Fermi level has reached r²SCAN's own conduction band, whose carriers hold it back, so the barriers are less sure. The edges are read just behind the relaxed atoms."]}, "run_times": ["structure search with the learned potential PET-MAD and D3 (114 atoms): 173 s on 16 vCPUs (AMD EPYC).", "r²SCAN+rVV10 potentials and edges of a bulk crystal in our DFT code (10 atoms): 6 s on 16 vCPUs (AMD EPYC).", "HSE06 band edges of a bulk crystal in our DFT code (10 atoms): 10 s on 16 vCPUs (AMD EPYC).", "r²SCAN+rVV10 relaxation of a slab in our DFT code, 5 runs (34 to 114 atoms): 119 to 1,157 s each on 16 vCPUs (Intel Xeon).", "r²SCAN+rVV10 single point of a slab in our DFT code, 5 runs (34 to 114 atoms): 35 to 294 s each on 16 vCPUs (Intel Xeon)."]}